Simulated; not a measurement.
{"property": "local vibrational modes of a defect", "host": "wurtzite AlN", "formula": "AlN", "defect": "B on a site of Al paired with an interstitial H", "symbol": "B_Al–H_i", "charge": "+1", "space_group_of_the_host": "P6_3mc", "series": ["Local modes of an interstitial H paired with another defect, in wurtzite AlN", "Local modes of B_Al–H_i in wurtzite AlN, by charge", "Local modes of B_Al–H_i(+1) across hosts"], "method": "Every value is calculated by DFT, and not measured, in the plane-wave PAW program VASP 6.6.1, and is in the meta-GGA r²SCAN unless it's under another method's name. The cell has 72 sites, on the lattice of r²SCAN in our DFT code, with one mean-value k-point, a cutoff of 500 eV and the PAW files Al, B_GW, H_GW and N_GW_new. Its charge has a uniform background, and its forces no correction for that. Each run began with a rough one in PBEsol, from neutral atoms, whose mismatch in charge can set off a BRMIX warning there. The form and spin that it starts from were the lowest at this charge in HSE06, in a search of many sites, shapes and spins in our DFT code, on an earlier build, in which this charge is stable for some Fermi levels. That leaves out states whose carrier spreads into the host's bands. Such a search misses a lower form in about 4% of cases. r²SCAN relaxed that start, and moved each light atom (H#1 and B#2) by ±0.02 Å along three axes. The other force constants began as the perfect supercell's in r²SCAN, with guessed springs for new bonds. Those that a local mode needs were then calculated, by further moves along it, until at least 95% of it lay along calculated moves. That analysis is by our own code. To compare methods, the screened hybrid HSE06 and the GGAs PBEsol and RPBE were each set to relax the defect in that cell, and to move it there along the highest of those modes, up to three (only the highest of a degenerate set), allowing for a small change in their shape. All keep that one lattice. Each method's own would change its values. A stretch's anharmonic levels solve Schrödinger's equation on r²SCAN's curve along that mode alone. That leaves out its coupling to bends, rotation and the neighbours' own motion, which matters most for H between two atoms or in a strong hydrogen bond. There is no dispersion term, spin–orbit coupling, temperature or zero-point expansion of the lattice.", "lab_check": "For modes of H, r²SCAN passed a check against 43 measured lines, mostly stretches, in Si, Ge, III–V and II–VI compounds and oxides. Taking the anharmonic fundamental where one is given, it was 3.3% off on average and 12% at worst, and its changes between defects in one host were 15% off, with the right sign in all 61 that were over 3%. Ten of those stretches have only a harmonic value, which was 5% too high on average. With the same anharmonic shifts, HSE06 was about 4% off (mostly too high), PBEsol 6% (mostly too low) and RPBE 3%. For modes of heavier atoms, r²SCAN passed a check against 45 measured lines in semiconductors, with none in an oxide. It found no mode for one. Its harmonic values of the rest were 2.0% off on average and 9% at worst, and its changes between defects in one host were 8% off, with the right sign in 269 of the 270 that were over 3%. HSE06 was about 2% off, and PBEsol and RPBE 3 to 4% too low. Over both H and heavier atoms, 45 isotope shifts were 4.6% off. Most of the measured lines were read in abstracts, reviews and tables, and no mode in a gap of the host's bands was among them.", "known_error": "In 95 defects in oxides, nitrides and other crystals with wide gaps, a cell of about twice this size changed local modes by 0.5% on average and 2.6% at most, but for one that relaxed otherwise. A 2×2×2 k-mesh changed those of about 120 defects by 0.2% on average and 3% at most. Harder PAW files at 950 eV changed 115 defects' modes by 0.5% on average and 7% at most. Moving every atom changed three defects' by at most 0.2%. A mode near a band's edge can count as local in one cell and not in another, and one can be missed if it's weakly localised, above all in a gap, or if it lies mostly on a displaced neighbour. Under 1,000 cm⁻¹ HSE06's values, which come from its forces, are now and then rough. ", "definitions": "A local mode here lies outside the perfect crystal's phonon bands (over 1% above their top, or in a gap and 2.5% clear of them), and has at least 30% of its kinetic energy on the light atoms and their neighbours. The defect's other atoms may have modes of their own, which are given apart, and only where they were calculated and lie over 2% above the bands. The point group is that of the atoms within about 3 Å of the defect, to 0.05 Å. Modes that it makes degenerate are given as one, at their mean, since the cell's shape and its k-points can split them, and can lower the point group too. Wavenumbers are harmonic unless they're called anharmonic, and are for each element's commonest isotope. Whether a mode shows in infrared absorption or Raman scattering isn't calculated. A light atom's force constants and own wavenumbers are with every other atom held, along its three principal axes, and aren't lines of a spectrum. Its quartiles are those of the wavenumbers among which its kinetic energy along that axis is shared once all atoms move. Inside the host's bands these are rough, since they rest mostly on the perfect crystal's force constants, and are no sharp lines. A small v is a vacancy.", "structure_in_r²SCAN": {"shape": "One H lies between the sites, with 1 N at 1.01 Å. One B lies 0.61 Å from a 4-fold site of Al, with 3 N at 1.53 Å and 1 H at 1.76 Å. Those two atoms are 1.76 Å apart.", "point_group": "Cs", "atoms_Å": {"H#1": "0.000 0.000 0.000", "B#2": "-1.418 -0.837 0.633", "N#3": "0.846 0.478 -0.280", "N#4": "-1.023 -0.608 2.090", "N#5": "-1.014 -2.137 -0.062", "N#6": "-2.344 0.166 -0.063"}, "largest_force_left_eV/Å": 0.005}, "electrons_in_r²SCAN": {"net_spin_μB": 0, "least_gap_within_one_spin_at_the_k_point_eV": 4.88, "energies_of_other_net_spins_above_it_unrelaxed_eV": {"2 μB": 4.76}}, "top_of_the_host's_phonon_bands_in_r²SCAN": "898 cm⁻¹, from the force constants of a perfect cell of 160 sites. Those lack the long-range field of the longest longitudinal optical waves, which may lie higher, or in a gap. Without that field a gap among the optical bands can also close, and a mode in it then isn't listed.", "local_modes": [{"r²SCAN_wavenumber_cm⁻¹": 3528, "degeneracy": 1, "lies": "293% above the host's phonon bands", "motion": "It mainly stretches N#3–H#1.", "shares_of_its_kinetic_energy": {"H#1": 0.94, "N#3": 0.06}, "moves_for_a_longest_of_1": {"H#1": "-0.83 -0.47 0.28", "N#3": "0.06 0.03 -0.02"}, "changes_of_bonds_with_those_moves": {"H#1–N#3": 1.07, "H#1–B#2": -1.0}, "direction_of_H#1's_move": "74° from the c axis", "isotopes_in_r²SCAN": [{"change": "D in place of H at H#1", "wavenumber_cm⁻¹": 2568, "shift_cm⁻¹": -960.5, "ratio_of_H's_to_D's": 1.374}, {"change": "¹⁵N in place of ¹⁴N at N#3", "wavenumber_cm⁻¹": 3521, "shift_cm⁻¹": -6.7}], "anharmonic_in_r²SCAN": {"fundamental_cm⁻¹": 3391, "change_from_the_harmonic_%": -3.9, "first_overtone_cm⁻¹": 6649, "fundamental_with_D_cm⁻¹": 2495, "ratio_of_H's_to_D's": 1.359, "change_in_N#3–H#1_in_Å_and_energy_in_eV": ["-0.257 2.649", "-0.128 0.474", "0.000 0.000", "0.128 0.272", "0.257 0.858", "0.385 1.562"]}, "by_method_cm⁻¹": {"r²SCAN": 3528, "HSE06": 3602, "PBEsol": 3405, "RPBE": 3462}, "methods'_range_as_%_of_their_mean": 5.6}, {"r²SCAN_wavenumber_cm⁻¹": 969, "degeneracy": 1, "lies": "8% above the host's phonon bands", "shares_of_its_kinetic_energy": {"B#2": 0.54, "N#5": 0.11, "N#4": 0.08, "H#1": 0.05, "N#6": 0.03}, "moves_for_a_longest_of_1": {"H#1": "-0.12 0.64 0.74", "B#2": "-0.11 0.70 0.70", "N#3": "0.02 -0.09 -0.08", "N#4": "-0.03 -0.18 -0.28", "N#5": "0.11 -0.29 -0.25", "N#6": "0.04 -0.17 -0.12"}, "changes_of_bonds_with_those_moves": {"B#2–N#4": -1.06, "B#2–N#5": 1.34, "B#2–N#6": -0.28}, "direction_of_B#2's_move": "45° from the c axis", "isotopes_in_r²SCAN": [{"change": "D in place of H at H#1", "wavenumber_cm⁻¹": 961, "shift_cm⁻¹": -8.2, "ratio_of_H's_to_D's": 1.009}, {"change": "¹⁰B in place of ¹¹B at B#2", "wavenumber_cm⁻¹": 995, "shift_cm⁻¹": 26.6}], "by_method_cm⁻¹": {"r²SCAN": 969, "HSE06": 996, "PBEsol": 982, "RPBE": 977}, "methods'_range_as_%_of_their_mean": 2.8}, {"r²SCAN_wavenumber_cm⁻¹": 964, "degeneracy": 1, "lies": "7% above the host's phonon bands", "shares_of_its_kinetic_energy": {"B#2": 0.54, "N#6": 0.11, "N#4": 0.07, "H#1": 0.05, "N#5": 0.04}, "moves_for_a_longest_of_1": {"H#1": "0.51 -0.52 0.68", "B#2": "0.57 -0.54 0.63", "N#3": "-0.08 0.08 -0.08", "N#4": "-0.17 0.09 -0.26", "N#5": "-0.14 0.16 -0.09", "N#6": "-0.19 0.26 -0.24"}, "changes_of_bonds_with_those_moves": {"B#2–N#4": -0.94, "B#2–N#5": -0.46, "B#2–N#6": 1.37}, "direction_of_B#2's_move": "51° from the c axis", "isotopes_in_r²SCAN": [{"change": "D in place of H at H#1", "wavenumber_cm⁻¹": 956, "shift_cm⁻¹": -8.4, "ratio_of_H's_to_D's": 1.009}, {"change": "¹⁰B in place of ¹¹B at B#2", "wavenumber_cm⁻¹": 991, "shift_cm⁻¹": 26.3}], "by_method_cm⁻¹": {"r²SCAN": 964, "HSE06": 990, "PBEsol": 977, "RPBE": 971}, "methods'_range_as_%_of_their_mean": 2.7}], "light_atoms_in_r²SCAN": [{"atom": "H#1", "neighbours_Å": {"N#3": 1.011}, "nearest_N_O_or_F_that_it_faces": "N#6, at 2.35 Å from it and 3.21 Å from N#3, with an angle of 143° at the H", "principal_axes": [{"axis": "-0.83 -0.47 0.28", "force_constant_eV/Å²": 43.5, "own_wavenumber_cm⁻¹": 3427, "quartiles_cm⁻¹": [3530, 3530, 3530]}, {"axis": "0.24 0.16 0.96", "force_constant_eV/Å²": 1.66, "own_wavenumber_cm⁻¹": 669, "quartiles_cm⁻¹": [640, 660, 760]}, {"axis": "-0.50 0.87 -0.02", "force_constant_eV/Å²": 1.33, "own_wavenumber_cm⁻¹": 598, "quartiles_cm⁻¹": [510, 610, 660]}], "harmonic_zero_point_energy_saved_by_D_meV": 82}, {"atom": "B#2", "neighbours_Å": {"N#4": 1.526, "N#5": 1.529, "N#6": 1.532, "H#1": 1.764}, "principal_axes": [{"axis": "-0.10 0.69 0.72", "force_constant_eV/Å²": 26.3, "own_wavenumber_cm⁻¹": 806, "quartiles_cm⁻¹": [470, 970, 970]}, {"axis": "-0.56 0.55 -0.61", "force_constant_eV/Å²": 26.0, "own_wavenumber_cm⁻¹": 801, "quartiles_cm⁻¹": [500, 960, 960]}, {"axis": "0.82 0.47 -0.33", "force_constant_eV/Å²": 19.1, "own_wavenumber_cm⁻¹": 687, "quartiles_cm⁻¹": [540, 750, 780]}]}], "bonds_by_method_Å": {"H#1–N#3": {"r²SCAN": 1.011, "HSE06": 1.009, "PBEsol": 1.026, "RPBE": 1.018}, "H#1···N#6": {"r²SCAN": 2.351, "HSE06": 2.346, "PBEsol": 2.319, "RPBE": 2.325}, "mean from B#2 to N#4, N#5 and N#6": {"r²SCAN": 1.529, "HSE06": 1.524, "PBEsol": 1.524, "RPBE": 1.528}}, "host_crystal": {"primitive_cell_Å": ["3.1071 0.0000 0.0000", "-1.5536 2.6908 0.0000", "0.0000 0.0000 4.9789"], "supercell_matrices": {"72 sites": [[-3, -1, -1], [3, 1, -1], [0, -3, 1]]}}, "run_times": ["r²SCAN relaxation, force constants and local modes, in VASP, in the small cell (73 atoms): 3,729 s on 16 vCPUs (AMD EPYC).", "HSE06 relaxation and displacements, in VASP, in the small cell (73 atoms): 895 s on 16 vCPUs (Intel Xeon).", "PBEsol relaxation and displacements, in VASP, in the small cell (73 atoms): 174 s on 16 vCPUs (Intel Xeon).", "RPBE relaxation and displacements, in VASP, in the small cell (73 atoms): 350 s on 16 vCPUs (AMD EPYC).", "r²SCAN single point at another spin, in VASP, in the small cell (73 atoms): 136 s on 16 vCPUs (AMD EPYC)."]}